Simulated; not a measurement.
{"material": "C2/m CuAl(001) on R-3m LaCuO₂(01-12)", "family": "metals on semiconductors and insulators", "design": {"substrate": "LaCuO2", "film": "CuAl", "fit": 1}, "method": "One abrupt interface between two stoichiometric slabs in vacuum, at 0 K, with the film strained to the substrate. Each crystal was relaxed beforehand in r²SCAN+rVV10 in VASP. The learned potential PET-MAD ranked its faces and endings, and with D3 chose the arrangement, and but for a ferromagnet set the film's thinning and inner displacements and each slab's far face, which DFT holds as they are. r²SCAN+rVV10 in our DFT code (PAW, 480 eV, dipole correction) relaxed up to 6 Å on each side of the interface, and the same atoms of each slab alone, for up to three pairs of endings. The values are those of the pair with the highest work of separation less what its two cuts cost in the potential. Band edges are those of the unstrained bulk crystals in HSE06, plus any spin–orbit shift from r²SCAN in VASP, lined up by the atoms' potentials in each slab's middle, and followed to the interface along any field there.", "check_against_measurements": {"summary": "The barriers were compared with published measurements on 249 pairs, whatever face was measured and with a pair's two barriers related by its measured gap, and were 0.45 eV off for electrons and 0.53 for holes (root mean square), with the largest misses on wide gaps. Their differences between two substrates under one metal beat predicting none, though for electrons only narrowly without the gaps of over 5 eV, but those between two metals on one substrate didn't: they were 0.44 eV off against 0.38, though 70% of those measured at 0.2 eV or more had the right sign. The works were compared with those of 62 pairs, mostly from liquid drops on ceramics or glass and then raised by 28% (the median by which the solid metals' calculated surface energies exceed their liquids' measured surface tensions), and were 0.76 J/m² too high on average, most of all on nitrides, SiC and diamond, and their differences were worse than predicting none (1.04 against 0.54 J/m²). The dipole is unchecked. Where two metals' barriers were calculated to differ by 0.65 eV or more, the measured difference was typically a third of that, so a ranking of metals is the calculation's, and may not hold in real contacts. The 25 electron barriers that were calculated at 0.6 eV or less, with 1.5 eV or more for holes, were 0.5 eV too low on average. About a fifth of the library was added after this comparison: most of its magnets, ordered alloys and semimetals, every crystal of over 24 atoms, and those with Pr, Nd or a noble gas. Eleven electron barriers with those metals, seven of them Cr's, were then 0.77 eV off, or 0.43 without Cr on BN, which was 2.2 eV too low. Three more were stopped unfinished.", "properties": {"electron barrier": {"bar": "missed, with an error in a change of substrate of 0.63 eV, against a bar of 0.40 and 1.31 for predicting no change", "least_change_taken_as_resolved": "0.65 eV"}, "hole barrier": {"bar": "missed, with an error in a change of substrate of 0.80 eV, against a bar of 0.40 and 1.71 for predicting no change", "least_change_taken_as_resolved": "0.8 eV"}}, "failed": {"a barrier's change between two metals on one substrate": "an error of 0.44 eV, against a bar of 0.40 and 0.38 for predicting no change", "work of separation": "an error in a change of 1.04 J/m², against a bar of 0.45 and 0.54 for predicting no change"}}, "warnings": ["Nothing tests whether the two crystals would react, or whether this interface could be grown. Other faces, endings or oxygen contents can give very different values."], "caution": "Some of these results are doubtful; see the notes after them.", "substrate": {"formula": "LaCuO2", "space_group": "R-3m", "lattice_lengths_A": [3.832, 3.832, 16.906], "face": "(01-12)", "cells_in_the_ending": 1, "outer_planes_before_relaxing": "O, LaCu at 0.7 Å, O at 1.3 Å", "hse06_gap_eV": 3.82, "spin_orbit_coupling_included": true, "bare_ionisation_energy_eV": 5.32, "bare_electron_affinity_eV": 1.51}, "film": {"formula": "CuAl", "space_group": "C2/m", "lattice_lengths_A": [11.932, 4.062, 6.834], "face": "(001)", "cells_in_the_ending": 1, "outer_planes_before_relaxing": "CuAl₂, Cu₂ at 1.3 Å, Al₂ at 2.7 Å", "bare_work_function_eV": 3.95}, "fit": "5 cells of CuAl(001) on 5 of LaCuO₂(01-12), with [110] along [01-1-1], in 116.0 Å² and 270 atoms; the film is strained by −0.2% and −4.0% in the plane and +2.1% along its normal", "values": {"electron_barrier_eV": 0.98, "hole_barrier_eV": 2.84, "work_of_separation_J_per_m2": 1.37, "shortest_distance_across_A": 1.78, "interface_dipole_eV": 1.47}, "standard_errors": {}, "definitions": {"electron_barrier_eV": "The substrate's conduction edge less the Fermi level.", "hole_barrier_eV": "The Fermi level less the substrate's valence edge.", "work_of_separation_J_per_m2": "The energy to part the interface into two relaxed slabs, with the film still strained.", "shortest_distance_across_A": "The shortest distance between an atom of the substrate and one of the film.", "interface_dipole_eV": "How far joining raises the film's levels against the substrate's, from where a common vacuum level puts them."}, "search": ["the learned potential PET-MAD, with D3's dispersion, relaxed 48 placings of 3 pairs of endings, and has a work of separation of 1.60 J/m² for this one", "LaCuO₂ ends, before relaxing and in one cell of its face, in O, LaCu at 0.7 Å, O at 1.3 Å", "CuAl ends, before relaxing and in one cell of its face, in CuAl₂, Cu₂ at 1.3 Å, Al₂ at 2.7 Å"], "other_endings": ["in the same DFT with CuAl ending in Cu₂, Al₂ at 1.4 Å, Al at 1.7 Å, Cu₂ at 3.0 Å, which ranks 0.14 J/m² behind: electron barrier 1.57 eV, hole barrier 2.25 eV, dipole +1.37 eV and work of separation 1.22 J/m²", "in the same DFT with CuAl ending in Cu₂, CuAl₂ at 1.3 Å, Cu₂ at 2.7 Å, which ranks 0.28 J/m² behind: electron barrier 1.60 eV, hole barrier 2.22 eV, dipole +1.68 eV and work of separation 1.15 J/m²"], "bonding": "shortest distance across 1.78 Å (Al–O, the film's atom first); contacts within 1.17 times their covalent radii and 0.7 Å of both atoms' shortest: Al–O 4.3 per nm² at 1.78–1.85 Å, Cu–Cu 1.7 per nm² at 2.38–2.43 Å, Al–Cu 2.6 per nm² at 2.43–2.69 Å, Cu–La 3.4 per nm² at 3.03–3.46 Å, Al–La 0.9 per nm² at 3.58 Å", "structure": {"cell_A": [[0.0, 6.054, 0.0], [-19.159, 0.0, 0.0], [0.0, 0.0, 48.0]], "symbols": "O La Cu O O La Cu O O La Cu O O La Cu O O La Cu O O La Cu O O La Cu O O La Cu O O La Cu O O La Cu O O La Cu O O La Cu O O La Cu O O La Cu O O La Cu O O La Cu O O La Cu O O La Cu O O La Cu O O La Cu O O La Cu O O La Cu O O La Cu O O La Cu O O La Cu O O La Cu O O La Cu O O La Cu O O La Cu O O La Cu O Cu Cu Al Al Al Cu Cu Al Cu Al Cu Cu Al Al Al Cu Cu Al Cu Al Cu Cu Al Al Al Cu Cu Al Cu Al Cu Cu Al Al Al Cu Cu Al Cu Al Cu Cu Al Al Al Cu Cu Al Cu Al Cu Cu Al Al Al Cu Cu Al Cu Al Cu Cu Al Al Al Cu Cu Al Cu Al Cu Cu Al Al Al Cu Cu Al Cu Al Cu Cu Al Al Al Cu Cu Al Cu Al Cu Cu Al Al Al Cu Cu Al Cu Al Cu Cu Al Al Al Cu Cu Al Cu Al Cu Cu Al Al Al Cu Cu Al Cu Al Cu Cu Al Al Al Cu Cu Al Cu Al Cu Cu Al Al Al Cu Cu Al Cu Al Cu Cu Al Al Al Cu Cu Al Cu Al", "substrate_atoms": 120, "positions_from_the_learned_potential_A": [[-15.32, 4.65, 6.91], [-13.41, 5.85, 7.39], [-15.32, 2.96, 7.48], [-11.49, 1.24, 7.99], [-13.41, 5.86, 9.74], [-15.33, 1.18, 10.39], [-13.41, 4.19, 10.41], [-13.41, 2.51, 11.06], [-15.33, 1.06, 12.82], [-13.41, 2.42, 13.48], [-15.33, 5.44, 13.48], [-11.5, 3.77, 14.14], [-13.41, 2.28, 15.91], [-15.33, 3.63, 16.57], [-13.41, 0.6, 16.57], [-13.41, 4.98, 17.22], [-15.25, 3.64, 19.06], [-13.42, 5.13, 19.63], [-15.34, 1.97, 19.7], [-11.38, 0.35, 20.22], [-13.35, 5.52, 22.08], [-15.57, 0.04, 22.73], [-13.0, 3.92, 22.76], [-12.59, 2.36, 23.49], [-11.49, 4.65, 6.91], [-9.58, 5.85, 7.39], [-11.49, 2.96, 7.48], [-7.66, 1.24, 7.99], [-9.57, 5.86, 9.74], [-11.5, 1.18, 10.39], [-9.58, 4.19, 10.41], [-9.58, 2.51, 11.06], [-11.5, 1.06, 12.82], [-9.58, 2.42, 13.48], [-11.5, 5.44, 13.48], [-7.66, 3.77, 14.14], [-9.58, 2.28, 15.91], [-11.5, 3.63, 16.57], [-9.58, 0.6, 16.57], [-9.58, 4.98, 17.22], [-11.55, 3.71, 19.04], [-9.57, 4.92, 19.64], [-11.47, 2.02, 19.6], [-7.56, 0.15, 20.34], [-9.59, 5.04, 22.11], [-11.35, 0.6, 22.59], [-9.43, 3.47, 23.0], [-9.14, 1.71, 23.46], [-7.66, 4.65, 6.91], [-5.74, 5.85, 7.39], [-7.66, 2.96, 7.48], [-3.83, 1.24, 7.99], [-5.74, 5.86, 9.74], [-7.66, 1.18, 10.39], [-5.74, 4.19, 10.41], [-5.75, 2.51, 11.06], [-7.66, 1.06, 12.82], [-5.75, 2.42, 13.48], [-7.66, 5.44, 13.48], [-3.83, 3.77, 14.14], [-5.75, 2.28, 15.91], [-7.66, 3.63, 16.57], [-5.75, 0.6, 16.57], [-5.75, 4.98, 17.22], [-7.71, 3.49, 19.01], [-5.74, 4.72, 19.64], [-7.63, 1.81, 19.65], [-3.87, 0.07, 20.31], [-5.74, 4.53, 22.1], [-7.52, 0.02, 22.68], [-5.59, 2.97, 23.11], [-5.53, 1.16, 23.63], [-3.83, 4.65, 6.91], [-1.91, 5.85, 7.39], [-3.83, 2.96, 7.48], [-19.15, 1.24, 7.99], [-1.91, 5.86, 9.74], [-3.83, 1.18, 10.39], [-1.91, 4.19, 10.41], [-1.92, 2.51, 11.06], [-3.83, 1.06, 12.82], [-1.92, 2.42, 13.48], [-3.83, 5.44, 13.48], [-0.0, 3.77, 14.14], [-1.92, 2.28, 15.91], [-3.83, 3.63, 16.57], [-1.92, 0.6, 16.57], [-1.92, 4.98, 17.22], [-3.82, 3.43, 18.99], [-1.91, 4.8, 19.62], [-3.85, 1.74, 19.62], [-0.05, 0.22, 20.22], [-1.8, 4.8, 21.99], [-3.76, 5.88, 22.65], [-1.4, 3.77, 23.56], [-2.26, 1.53, 23.38], [-19.16, 4.65, 6.91], [-17.24, 5.85, 7.39], [-19.15, 2.96, 7.48], [-15.32, 1.24, 7.99], [-17.24, 5.86, 9.74], [-19.16, 1.18, 10.39], [-17.24, 4.19, 10.41], [-17.24, 2.51, 11.06], [-19.16, 1.06, 12.82], [-17.24, 2.42, 13.48], [0.0, 5.44, 13.48], [-15.33, 3.77, 14.14], [-17.24, 2.28, 15.91], [0.0, 3.63, 16.57], [-17.24, 0.6, 16.57], [-17.24, 4.98, 17.22], [-19.14, 3.55, 18.97], [-17.26, 4.89, 19.66], [-0.01, 1.86, 19.54], [-15.46, 0.3, 20.39], [-17.32, 4.78, 22.02], [-0.21, 0.5, 22.54], [-18.01, 3.88, 23.51], [-17.45, 1.03, 23.6], [-12.23, 4.46, 41.09], [-10.83, 2.34, 41.06], [-11.53, 0.44, 39.85], [-10.2, 4.17, 39.79], [-12.83, 2.78, 39.48], [-9.66, 5.72, 38.12], [-12.1, 4.84, 38.13], [-11.34, 0.93, 36.85], [-12.79, 2.86, 36.82], [-10.42, 3.58, 36.82], [-9.66, 5.72, 35.54], [-12.1, 4.82, 35.48], [-12.78, 2.92, 34.19], [-11.51, 0.48, 33.98], [-10.23, 4.09, 33.77], [-10.91, 2.19, 32.48], [-13.35, 1.29, 32.42], [-12.6, 3.41, 31.13], [-10.21, 4.14, 31.11], [-11.67, 0.03, 31.1], [-10.92, 2.14, 29.82], [-13.36, 1.27, 29.81], [-10.19, 4.18, 28.52], [-12.77, 2.92, 28.26], [-11.51, 0.47, 28.15], [-12.13, 4.6, 26.78], [-10.75, 2.58, 26.74], [-10.0, 4.66, 25.47], [-7.72, 5.51, 25.66], [-12.82, 2.54, 25.24], [-16.06, 5.67, 41.09], [-14.66, 3.55, 41.06], [-15.36, 1.65, 39.85], [-14.03, 5.38, 39.79], [-16.66, 3.99, 39.48], [-13.49, 0.88, 38.12], [-15.93, 6.05, 38.13], [-15.17, 2.14, 36.85], [-16.62, 4.07, 36.82], [-14.25, 4.79, 36.82], [-13.5, 0.87, 35.54], [-15.93, 6.03, 35.48], [-16.62, 4.13, 34.19], [-15.34, 1.69, 33.98], [-14.06, 5.3, 33.77], [-14.74, 3.4, 32.48], [-17.18, 2.5, 32.42], [-16.43, 4.62, 31.13], [-14.05, 5.35, 31.11], [-15.5, 1.24, 31.1], [-14.75, 3.35, 29.82], [-17.19, 2.5, 29.78], [-14.05, 5.38, 28.56], [-16.58, 4.21, 28.28], [-15.34, 1.74, 28.1], [-16.01, 5.89, 26.72], [-14.52, 3.84, 26.69], [-13.74, 6.04, 25.78], [-11.38, 0.53, 25.72], [-16.71, 3.76, 25.55], [-0.74, 0.82, 41.09], [-18.49, 4.76, 41.06], [-0.03, 2.86, 39.85], [-17.87, 0.54, 39.79], [-1.34, 5.2, 39.48], [-17.32, 2.09, 38.12], [-0.6, 1.2, 38.13], [-19.0, 3.35, 36.85], [-1.3, 5.28, 36.82], [-18.08, 6.0, 36.82], [-17.33, 2.08, 35.54], [-0.61, 1.19, 35.48], [-1.29, 5.34, 34.19], [-0.01, 2.9, 33.98], [-17.89, 0.46, 33.77], [-18.57, 4.61, 32.48], [-1.85, 3.71, 32.42], [-1.1, 5.83, 31.13], [-17.88, 0.51, 31.11], [-0.17, 2.45, 31.1], [-18.59, 4.58, 29.78], [-1.86, 3.71, 29.76], [-17.88, 0.61, 28.51], [-1.26, 5.49, 28.3], [-0.03, 3.0, 27.97], [-0.68, 1.06, 26.64], [-18.41, 5.09, 26.74], [-17.6, 1.15, 25.35], [-15.21, 1.84, 25.64], [-1.48, 4.92, 25.62], [-4.57, 2.03, 41.09], [-3.17, 5.97, 41.06], [-3.86, 4.07, 39.85], [-2.54, 1.75, 39.79], [-5.17, 0.36, 39.48], [-1.99, 3.3, 38.12], [-4.43, 2.42, 38.13], [-3.67, 4.56, 36.85], [-5.13, 0.44, 36.82], [-2.75, 1.16, 36.82], [-2.0, 3.29, 35.54], [-4.44, 2.4, 35.48], [-5.12, 0.5, 34.19], [-3.84, 4.11, 33.98], [-2.56, 1.67, 33.77], [-3.24, 5.82, 32.48], [-5.68, 4.92, 32.42], [-4.93, 0.99, 31.13], [-2.55, 1.72, 31.11], [-4.0, 3.66, 31.1], [-3.26, 5.8, 29.8], [-5.67, 4.93, 29.79], [-2.56, 1.81, 28.46], [-5.1, 0.57, 28.23], [-3.77, 4.21, 27.99], [-4.48, 2.31, 26.73], [-3.17, 0.25, 26.62], [-2.4, 2.1, 25.08], [-19.14, 3.06, 25.44], [-5.39, 0.4, 25.3], [-8.4, 3.25, 41.09], [-7.0, 1.13, 41.06], [-7.7, 5.28, 39.85], [-6.37, 2.96, 39.79], [-9.0, 1.57, 39.48], [-5.82, 4.51, 38.12], [-8.26, 3.63, 38.13], [-7.51, 5.78, 36.85], [-8.96, 1.65, 36.82], [-6.58, 2.37, 36.82], [-5.83, 4.51, 35.54], [-8.27, 3.61, 35.48], [-8.95, 1.71, 34.19], [-7.67, 5.32, 33.98], [-6.4, 2.88, 33.77], [-7.08, 0.98, 32.48], [-9.51, 0.08, 32.42], [-8.76, 2.2, 31.13], [-6.38, 2.93, 31.11], [-7.83, 4.87, 31.1], [-7.08, 0.96, 29.8], [-9.52, 0.06, 29.8], [-6.33, 3.01, 28.54], [-8.95, 1.73, 28.26], [-7.65, 5.35, 28.13], [-8.35, 3.47, 26.79], [-6.98, 1.45, 26.78], [-6.19, 3.65, 25.59], [-3.85, 4.28, 25.38], [-9.11, 1.49, 25.25]], "relaxed_positions_A": [[-15.32, 4.65, 6.91], [-13.41, 5.85, 7.39], [-15.32, 2.96, 7.48], [-11.49, 1.24, 7.99], [-13.41, 5.86, 9.74], [-15.33, 1.18, 10.39], [-13.41, 4.19, 10.41], [-13.41, 2.51, 11.06], [-15.33, 1.06, 12.82], [-13.41, 2.42, 13.48], [-15.33, 5.44, 13.48], [-11.5, 3.77, 14.14], [-13.41, 2.28, 15.91], [-15.33, 3.63, 16.57], [-13.41, 0.6, 16.57], [-13.41, 4.98, 17.22], [-15.24, 3.58, 19.05], [-13.42, 5.1, 19.65], [-15.34, 1.92, 19.72], [-11.37, 0.33, 20.22], [-13.33, 5.4, 22.06], [-15.56, -0.12, 22.82], [-12.96, 3.8, 22.72], [-12.65, 2.27, 23.53], [-11.49, 4.65, 6.91], [-9.58, 5.85, 7.39], [-11.49, 2.96, 7.48], [-7.66, 1.24, 7.99], [-9.57, 5.86, 9.74], [-11.5, 1.18, 10.39], [-9.58, 4.19, 10.41], [-9.58, 2.51, 11.06], [-11.5, 1.06, 12.82], [-9.58, 2.42, 13.48], [-11.5, 5.44, 13.48], [-7.66, 3.77, 14.14], [-9.58, 2.28, 15.91], [-11.5, 3.63, 16.57], [-9.58, 0.6, 16.57], [-9.58, 4.98, 17.22], [-11.55, 3.67, 19.03], [-9.57, 4.89, 19.67], [-11.47, 1.99, 19.6], [-7.55, 0.11, 20.33], [-9.59, 4.98, 22.11], [-11.35, 0.55, 22.64], [-9.42, 3.37, 22.91], [-9.17, 1.66, 23.48], [-7.66, 4.65, 6.91], [-5.74, 5.85, 7.39], [-7.66, 2.96, 7.48], [-3.83, 1.24, 7.99], [-5.74, 5.86, 9.74], [-7.66, 1.18, 10.39], [-5.74, 4.19, 10.41], [-5.75, 2.51, 11.06], [-7.66, 1.06, 12.82], [-5.75, 2.42, 13.48], [-7.66, 5.44, 13.48], [-3.83, 3.77, 14.14], [-5.75, 2.28, 15.91], [-7.66, 3.63, 16.57], [-5.75, 0.6, 16.57], [-5.75, 4.98, 17.22], [-7.72, 3.43, 18.99], [-5.74, 4.67, 19.68], [-7.64, 1.76, 19.64], [-3.87, 0.01, 20.31], [-5.78, 4.44, 22.08], [-7.52, -0.01, 22.72], [-5.6, 2.9, 23.12], [-5.52, 1.08, 23.64], [-3.83, 4.65, 6.91], [-1.91, 5.85, 7.39], [-3.83, 2.96, 7.48], [-19.15, 1.24, 7.99], [-1.91, 5.86, 9.74], [-3.83, 1.18, 10.39], [-1.91, 4.19, 10.41], [-1.92, 2.51, 11.06], [-3.83, 1.06, 12.82], [-1.92, 2.42, 13.48], [-3.83, 5.44, 13.48], [0.0, 3.77, 14.14], [-1.92, 2.28, 15.91], [-3.83, 3.63, 16.57], [-1.92, 0.6, 16.57], [-1.92, 4.98, 17.22], [-3.81, 3.36, 18.99], [-1.9, 4.76, 19.65], [-3.85, 1.68, 19.62], [-0.04, 0.18, 20.24], [-1.79, 4.73, 22.01], [-3.77, 5.74, 22.71], [-1.34, 3.71, 23.56], [-2.3, 1.42, 23.43], [-19.16, 4.65, 6.91], [-17.24, 5.85, 7.39], [-19.15, 2.96, 7.48], [-15.32, 1.24, 7.99], [-17.24, 5.86, 9.74], [-19.16, 1.18, 10.39], [-17.24, 4.19, 10.41], [-17.24, 2.51, 11.06], [-19.16, 1.06, 12.82], [-17.24, 2.42, 13.48], [0.0, 5.44, 13.48], [-15.33, 3.77, 14.14], [-17.24, 2.28, 15.91], [0.0, 3.63, 16.57], [-17.24, 0.6, 16.57], [-17.24, 4.98, 17.22], [-19.14, 3.49, 18.96], [-17.25, 4.84, 19.69], [-0.01, 1.81, 19.53], [-15.46, 0.27, 20.41], [-17.22, 4.61, 22.01], [-0.24, 0.47, 22.6], [-18.0, 3.68, 23.46], [-17.45, 0.86, 23.66], [-12.24, 4.43, 41.17], [-10.84, 2.31, 41.14], [-11.54, 0.41, 39.93], [-10.21, 4.14, 39.87], [-12.84, 2.75, 39.56], [-9.67, 5.7, 38.2], [-12.11, 4.81, 38.2], [-11.35, 0.91, 36.93], [-12.8, 2.84, 36.9], [-10.43, 3.55, 36.9], [-9.68, 5.69, 35.62], [-12.11, 4.79, 35.56], [-12.8, 2.89, 34.27], [-11.52, 0.45, 34.06], [-10.24, 4.06, 33.85], [-10.92, 2.16, 32.56], [-13.36, 1.27, 32.5], [-12.61, 3.39, 31.21], [-10.23, 4.12, 31.19], [-11.68, 0.01, 31.18], [-10.93, 2.13, 29.9], [-13.37, 1.23, 29.86], [-10.2, 4.15, 28.56], [-12.78, 2.87, 28.29], [-11.51, 0.44, 28.21], [-12.13, 4.56, 26.83], [-10.75, 2.54, 26.74], [-9.98, 4.66, 25.58], [-7.7, 5.47, 25.69], [-12.85, 2.49, 25.3], [-16.08, 5.64, 41.17], [-14.68, 3.52, 41.14], [-15.37, 1.62, 39.93], [-14.05, 5.35, 39.87], [-16.68, 3.96, 39.56], [-13.5, 0.85, 38.2], [-15.94, 6.02, 38.2], [-15.18, 2.12, 36.93], [-16.64, 4.05, 36.9], [-14.26, 4.76, 36.9], [-13.51, 0.85, 35.62], [-15.95, 6.0, 35.56], [-16.63, 4.1, 34.27], [-15.35, 1.66, 34.06], [-14.07, 5.27, 33.85], [-14.75, 3.37, 32.56], [-17.19, 2.48, 32.5], [-16.44, 4.6, 31.21], [-14.06, 5.33, 31.19], [-15.51, 1.22, 31.18], [-14.76, 3.33, 29.9], [-17.21, 2.46, 29.84], [-14.06, 5.34, 28.61], [-16.58, 4.17, 28.34], [-15.35, 1.71, 28.15], [-16.04, 5.87, 26.79], [-14.52, 3.8, 26.71], [-13.76, 6.04, 25.91], [-11.4, 0.5, 25.75], [-16.73, 3.73, 25.59], [-0.75, 0.8, 41.17], [-18.51, 4.73, 41.14], [-0.04, 2.84, 39.93], [-17.88, 0.51, 39.87], [-1.35, 5.17, 39.56], [-17.33, 2.06, 38.2], [-0.61, 1.18, 38.2], [-19.01, 3.33, 36.93], [-1.31, 5.26, 36.9], [-18.09, 5.97, 36.9], [-17.34, 2.06, 35.62], [-0.62, 1.16, 35.56], [-1.3, 5.32, 34.27], [-0.02, 2.87, 34.06], [-17.9, 0.43, 33.85], [-18.58, 4.58, 32.56], [-1.86, 3.69, 32.5], [-1.11, 5.81, 31.21], [-17.89, 0.49, 31.19], [-0.18, 2.43, 31.18], [-18.6, 4.56, 29.85], [-1.87, 3.66, 29.81], [-17.89, 0.58, 28.54], [-1.28, 5.46, 28.36], [-0.04, 2.96, 28.02], [-0.7, 1.03, 26.68], [-18.43, 5.03, 26.8], [-17.63, 1.11, 25.41], [-15.24, 1.82, 25.67], [-1.49, 4.86, 25.69], [-4.58, 2.01, 41.17], [-3.18, 5.95, 41.14], [-3.88, 4.05, 39.93], [-2.55, 1.72, 39.87], [-5.18, 0.33, 39.56], [-2.01, 3.28, 38.2], [-4.44, 2.39, 38.2], [-3.69, 4.54, 36.93], [-5.14, 0.42, 36.9], [-2.76, 1.13, 36.9], [-2.01, 3.27, 35.62], [-4.45, 2.37, 35.56], [-5.13, 0.47, 34.27], [-3.85, 4.08, 34.06], [-2.58, 1.64, 33.85], [-3.26, 5.8, 32.56], [-5.69, 4.9, 32.5], [-4.94, 0.96, 31.21], [-2.56, 1.7, 31.19], [-4.01, 3.64, 31.18], [-3.27, 5.78, 29.88], [-5.69, 4.89, 29.84], [-2.58, 1.78, 28.48], [-5.12, 0.53, 28.28], [-3.79, 4.18, 28.05], [-4.49, 2.27, 26.77], [-3.19, 0.19, 26.66], [-2.41, 2.05, 25.11], [-19.14, 3.02, 25.45], [-5.38, 0.38, 25.35], [-8.41, 3.22, 41.17], [-7.01, 1.1, 41.14], [-7.71, 5.26, 39.93], [-6.38, 2.93, 39.87], [-9.01, 1.54, 39.56], [-5.84, 4.49, 38.2], [-8.28, 3.6, 38.2], [-7.52, 5.75, 36.93], [-8.97, 1.63, 36.9], [-6.6, 2.34, 36.9], [-5.84, 4.48, 35.62], [-8.28, 3.58, 35.56], [-8.96, 1.68, 34.27], [-7.69, 5.29, 34.06], [-6.41, 2.85, 33.85], [-7.09, 0.95, 32.56], [-9.53, 0.06, 32.5], [-8.78, 2.18, 31.21], [-6.4, 2.91, 31.19], [-7.85, 4.85, 31.18], [-7.09, 0.93, 29.88], [-9.53, 0.02, 29.86], [-6.36, 2.97, 28.57], [-8.96, 1.68, 28.3], [-7.67, 5.32, 28.18], [-8.34, 3.43, 26.83], [-6.99, 1.4, 26.79], [-6.17, 3.62, 25.64], [-3.84, 4.22, 25.42], [-9.12, 1.43, 25.29]], "largest_force_eV_per_A": 0.025}, "notes_on_the_results": {"known_limit": "The crystals have begun to react or mix, which the values include, where atoms have lost at least half of their shortest bonds to their own crystal and are bonded to the other: 2 Cu of LaCuO₂ (from O to Cu) and 2 O of LaCuO₂ (from Cu to Al). Against measurements of liquid metals on crystals with a gap, this method's works of separation did worse than predicting no change. They are those of ideal, clean faces, and can be many times the measured ones, above all on diamond, SiC and nitrides. Where a line on other endings gives only their values, their warnings weren't printed. Such an ending may have a field, charge in its bands, next to no gap or rearranged atoms, as about half of those in a test of junctions did. Our DFT code often warns that a k-mesh, which is shifted off Γ, lacks the crystal's symmetry. For 107 bulk crystals with that warning, the HSE06 gaps were within 0.1 eV of VASP's. Its effect on the slabs is untested.", "warnings": ["The interface has rearranged, moving an atom of Cu in LaCuO₂ by 1.2 Å. The work includes that, and another search could end elsewhere."]}, "run_times": ["structure search with the learned potential PET-MAD and D3 (270 atoms): 535 s on 16 vCPUs (AMD EPYC).", "r²SCAN+rVV10 potentials and edges of a bulk crystal in our DFT code (4 atoms): 9 s on 16 vCPUs (Intel Xeon).", "HSE06 band edges of a bulk crystal in our DFT code (4 atoms): 7 s on 16 vCPUs (AMD EPYC).", "r²SCAN+rVV10 relaxation of a slab in our DFT code, 3 runs (270 atoms): 1,258 to 1,618 s each on 60 vCPUs (AMD EPYC).", "r²SCAN+rVV10 single point of a slab in our DFT code, 3 runs (270 atoms): 474 to 494 s each on 60 vCPUs (AMD EPYC).", "r²SCAN+rVV10 relaxation of a slab in our DFT code, 4 runs (120 to 150 atoms): 207 to 720 s each on 16 vCPUs (AMD EPYC, Intel Xeon).", "r²SCAN+rVV10 single point of a slab in our DFT code, 4 runs (120 to 150 atoms): 133 to 582 s each on 16 vCPUs (AMD EPYC, Intel Xeon)."]}